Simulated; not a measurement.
{"formula": "Fr2TeO2F4", "space_group": "C2/m", "property": "effective masses", "method": {"name": "r²SCAN without spin–orbit coupling or phonons, as the bare bands' conductivity masses, averaged over each edge's carriers at 300 K", "program": "The DFT code and BoltzTraP2 26.3.1"}, "notes": ["A carrier's mass is the harmonic mean over directions.", "The distance to the next band is the least at one k-point, among the states within 0.1 eV of the edge.", "Spin–orbit coupling on its heavy atoms can change the masses markedly.", "Values are capped at 50 mₑ. A heavier mass is only rough, and the interpolation's noise can make it far too light.", "The remaining notes are on the crystal's structure and ground state.", "Nearly all the compounds of Fr from which the hull is built are copies of like elements' compounds, so a missing competing phase is likelier than usual.", "The gap in r²SCAN is typically 20 to 30% too narrow, by our tests."], "caution": "Some of these results are doubtful; see the notes after them.", "structure": {"cell": {"a": 11.179, "b": 6.45, "c": 5.135, "beta": 92.89}, "sites": [["Fr", "4i", 0.3239, 0, 0.6934], ["Te", "2a", 0, 0, 0], ["O", "4i", 0.1409, 0, 0.1872], ["F", "8j", 0.0622, 0.2193, 0.7799]], "relaxed_in": "r²SCAN", "starting_structure": "a guess, made by putting other elements into another crystal's structure, with its cell estimated from like compounds, by learned potentials and a fit to DFT's volumes"}, "values": {"electron_mass_mₑ": 0.69, "electron_masses_by_direction_mₑ": {"at 4° from [101]": 0.64, "at 27° from c": 0.72, "along b": 0.73}, "electron_density_of_states_mass_mₑ": 0.67, "effective_density_of_conduction_states_at_300_K_per_cm3": 1.4e+19, "conduction_bottom_at": "Γ", "distance_to_the_next_conduction_band_eV": 3.01, "hole_mass_mₑ": 5.1, "hole_masses_by_direction_mₑ": {"along b": 2.2, "at 19° from [101]": 8.5, "at 22° from [10−1]": "over 50"}, "hole_density_of_states_mass_mₑ": 8.5, "effective_density_of_valence_states_at_300_K_per_cm3": 6.2e+20, "valence_top_at": "Γ", "distance_to_the_next_valence_band_eV": 0.02}, "ground_state": {"method": "r²SCAN", "program": "dft", "energy_above_hull_meV_per_atom": 0, "magnetic_order": "none"}, "notes_on_the_results": {"notes": ["Holes, whose edge lies at Γ: 2.16 mₑ along b, 8.52 at 19° from [101] and 140 at 22° from [10−1], with a harmonic mean of 5.12. Their density-of-states mass, with all bands and valleys, is 8.52 mₑ. At the edge's own wavevector, the next band lies 0.16 eV lower. Among the states within 0.1 eV of the edge, that vertical distance falls to about 0.02 eV."], "on_the_method": {"known_error": "We have no test on bands as narrow as its holes', whose masses depend strongly on the functional, and whose real carriers often hop as small polarons, while in our tests the electrons' masses of 12 semiconductors were 8% off HSE06's."}}, "run_times": {"this_property": ["r²SCAN single point with band energies (9 atoms, 48 k-points, bands at 86 k-points): 12 s on 4 vCPUs (AMD EPYC).", "r²SCAN single point with band energies, 4 runs (9 atoms, 48 k-points): from 8 s (bands at 191 k-points) to 17 s (bands at 320 k-points) on 16 vCPUs, summing to 59 s.", "BoltzTraP2, band interpolation and Boltzmann transport (9 atoms, 5 bands, 533 irreducible k-points): 8 s on 4 vCPUs (AMD EPYC).", "Together these used 17 vCPU-minutes."]}}